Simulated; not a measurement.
{"material": "P-3m1 BaMg₂Bi₂(0001) on Fd-3m C(111)", "family": "junctions of semiconductors and insulators", "design": {"substrate": "C", "film": "BaMg2Bi2", "fit": 1}, "method": "One abrupt interface between two stoichiometric slabs in vacuum, at 0 K, with the film strained to the substrate. Indices are on the axes of each space group's standard setting. Each crystal was relaxed beforehand in r²SCAN+rVV10 in VASP. The learned potential PET-MAD ranked its faces and endings, and with D3 chose the arrangement, and but for magnetic metals and some other magnets set the film's thinning and inner displacements and each slab's far face, which DFT holds as they are. r²SCAN+rVV10 in our DFT code (PAW, 480 eV, dipole correction) relaxed up to 6 Å on each side of the interface, and the same atoms of each slab alone, for up to three pairs of endings. The values are those of the pair with the highest work of separation less the cost of its two cuts, which is the potential's less what the bare slabs gain in DFT. Band edges are those of the unstrained bulk crystals in HSE06, plus any spin–orbit shift, lined up by the atoms' potentials in each slab's middle, and followed to the interface along any field there. The spin–orbit shifts of BaMg₂Bi₂ are HSE06's own, on that build. They're how far the whole zone's edges move, against the mean potential, when the coupling is turned on.", "check_against_measurements": {"summary": "The valence offsets were compared with published measurements on 103 pairs, whatever face was measured, and the conduction offsets on 40, many of them derived from measured gaps. They were 0.91 and 0.93 eV off (root mean square). Half of the valence offsets were within 0.38 eV, but 19 missed by over 1 eV, and the worst by 3.9 eV. Sorted afterwards, those with a face that is said to be made neutral by a partly filled plane, or with a warning of a field, did no better than predicting no change, and those with a gap of over 6 eV were about 1.2 eV off. The work and the dipole are unchecked. About a fifth of the library was added after this comparison: most of its magnets, ordered alloys and semimetals, every crystal of over 24 atoms, and those with Pr, Nd or a noble gas.", "properties": {"valence offset": {"bar": "missed, with a mean error in a change of 0.92 eV, against a bar of 0.35 and 1.76 for predicting no change", "least_change_taken_as_resolved": "0.95 eV"}, "conduction offset": {"bar": "missed, with a mean error in a change of 0.70 eV, against a bar of 0.35 and 1.42 for predicting no change", "least_change_taken_as_resolved": "0.95 eV"}}}, "known_limit": "Our DFT code often warns that a k-mesh, which is shifted off Γ, lacks the crystal's symmetry. For 107 bulk crystals with that warning, the HSE06 gaps were within 0.1 eV of VASP's. Its effect on the slabs is untested.", "warnings": ["Nothing tests how far the two crystals would react in time, or whether this interface could be grown. Other faces, endings or oxygen contents can give very different values."], "caution": "Some of these results are doubtful; see the notes after them.", "substrate": {"formula": "C", "space_group": "Fd-3m", "lattice_lengths_A": [3.559, 3.559, 3.559], "face": "(111)", "cells_in_the_ending": 1, "outer_planes_before_relaxing": "C, C at 0.5 Å, C at 2.1 Å, C at 2.6 Å", "hse06_gap_eV": 5.3, "r2scan_rvv10_gap_without_spin_orbit_coupling_eV": 4.34, "spin_orbit_coupling_included": false, "bare_ionisation_energy_eV": 6.29, "bare_electron_affinity_eV": 0.98}, "film": {"formula": "BaMg2Bi2", "space_group": "P-3m1", "lattice_lengths_A": [4.86, 4.86, 8.248], "face": "(0001)", "cells_in_the_ending": 1, "outer_planes_before_relaxing": "Mg, Bi at 0.9 Å", "on_the_relaxed_bare_face": "each element's outermost atom lies at a depth of 0.0 Å for Mg, 0.5 Å for Bi and 2.8 Å for Ba", "note": "The lattice lengths are the unstrained crystal's, and the bare levels the strained film's.", "hse06_gap_eV": 0.49, "r2scan_rvv10_gap_without_spin_orbit_coupling_eV": 1.05, "spin_orbit_coupling_included": true, "bare_ionisation_energy_eV": 3.77, "bare_electron_affinity_eV": 3.28}, "fit": "1 cell of BaMg₂Bi₂(0001) on 4 of C(111), with [2-1-10] along [10-1], in 21.9 Å² and 75 atoms; the film is strained by +3.5% and +3.5% in the plane and −2.3% along its normal", "values": {"valence_offset_eV": null, "conduction_offset_eV": null, "work_of_separation_J_per_m2": null, "shortest_distance_across_A": 2.22, "interface_dipole_eV": null, "alignment": null}, "standard_errors": {}, "definitions": {"valence_offset_eV": "The film's valence edge less the substrate's.", "conduction_offset_eV": "The film's conduction edge less the substrate's.", "work_of_separation_J_per_m2": "The energy to part the interface into two relaxed slabs, with the film still strained.", "shortest_distance_across_A": "The shortest distance between an atom of the substrate and one of the film.", "interface_dipole_eV": "How far joining raises the film's levels against the substrate's, from where a common vacuum level puts them."}, "search": ["C ends, before relaxing and in one cell of its face, in C, C at 0.5 Å, C at 2.1 Å, C at 2.6 Å", "BaMg₂Bi₂ ends, before relaxing and in one cell of its face, in Mg, Bi at 0.9 Å", "the far face of C, away from the interface, is capped with hydrogen, which the count of atoms includes"], "other_endings": [], "bonding": "shortest distance across 2.22 Å (Mg–C, the film's atom first); contacts within 1.17 times their covalent radii and 0.7 Å of both atoms' shortest: Mg–C 18.2 per nm² at 2.22–2.33 Å, Bi–C 4.6 per nm² at 2.35 Å", "structure": {"cell_A": [[5.033, 0.0, 0.0], [-2.516, 4.359, 0.0], [0.0, 0.0, 50.4]], "symbols": "C C C C C C C C C C C C C C H C C C C C C C C C C C C C C H C C C C C C C C C C C C C C H C C C C C C C C C C C C C C H Mg Bi Ba Bi Mg Mg Bi Ba Bi Mg Mg Bi Ba Bi Mg", "substrate_atoms": 60, "positions_from_the_learned_potential_A": [[1.26, 0.73, 7.66], [0.0, 1.45, 8.15], [0.0, 1.45, 9.69], [-2.52, 4.36, 10.2], [0.0, 0.0, 11.74], [1.26, 0.73, 12.25], [1.26, 0.73, 13.79], [0.0, 1.45, 14.31], [0.0, 1.45, 15.85], [0.0, 0.0, 16.36], [5.03, 0.0, 17.92], [1.26, 0.73, 18.41], [1.25, 0.72, 20.03], [-0.0, 1.46, 20.43], [1.26, 0.73, 6.56], [0.0, 2.91, 7.66], [-1.26, 3.63, 8.15], [-1.26, 3.63, 9.69], [-1.26, 2.18, 10.2], [-1.26, 2.18, 11.74], [-0.0, 2.91, 12.25], [-0.0, 2.91, 13.79], [-1.26, 3.63, 14.31], [-1.26, 3.63, 15.85], [-1.26, 2.18, 16.36], [3.77, 2.18, 17.91], [-0.0, 2.91, 18.38], [-0.0, 2.91, 19.98], [-1.26, 3.63, 20.43], [0.0, 2.91, 6.56], [3.78, 0.73, 7.66], [2.52, 1.45, 8.15], [2.52, 1.45, 9.69], [0.0, 4.36, 10.2], [2.52, -0.0, 11.74], [3.77, 0.73, 12.25], [3.77, 0.73, 13.79], [2.52, 1.45, 14.31], [2.52, 1.45, 15.85], [2.52, -0.0, 16.36], [2.52, 0.0, 17.91], [3.77, 0.73, 18.41], [3.78, 0.72, 20.03], [2.51, 1.45, 20.49], [3.78, 0.73, 6.56], [2.52, 2.91, 7.66], [1.26, 3.63, 8.15], [1.26, 3.63, 9.69], [1.26, 2.18, 10.2], [1.26, 2.18, 11.74], [2.52, 2.91, 12.25], [2.52, 2.91, 13.79], [1.26, 3.63, 14.31], [1.26, 3.63, 15.85], [1.26, 2.18, 16.36], [1.26, 2.18, 17.91], [2.52, 2.9, 18.41], [2.51, 2.92, 20.03], [1.25, 3.63, 20.43], [2.52, 2.91, 6.56], [2.52, 1.46, 43.84], [0.0, 2.91, 43.38], [0.01, 0.0, 41.15], [2.52, 1.45, 39.01], [0.0, 2.91, 38.13], [2.52, 1.45, 36.09], [0.0, 2.91, 35.21], [-2.51, 4.36, 33.08], [2.52, 1.45, 30.95], [0.0, 2.91, 30.07], [2.52, 1.45, 28.03], [0.0, 2.91, 27.15], [0.0, 0.0, 25.01], [2.52, 1.45, 22.85], [0.0, 2.91, 22.25]], "relaxed_positions_A": [[1.26, 0.73, 7.66], [0.0, 1.45, 8.15], [0.0, 1.45, 9.69], [-2.52, 4.36, 10.2], [0.0, 0.0, 11.74], [1.26, 0.73, 12.25], [1.26, 0.73, 13.79], [0.0, 1.45, 14.31], [0.0, 1.45, 15.85], [0.0, 0.0, 16.36], [5.04, 0.01, 17.92], [1.27, 0.73, 18.42], [1.26, 0.72, 20.03], [0.01, 1.45, 20.42], [1.26, 0.73, 6.56], [0.0, 2.91, 7.66], [-1.26, 3.63, 8.15], [-1.26, 3.63, 9.69], [-1.26, 2.18, 10.2], [-1.26, 2.18, 11.74], [0.0, 2.91, 12.25], [0.0, 2.91, 13.79], [-1.26, 3.63, 14.31], [-1.26, 3.63, 15.85], [-1.26, 2.18, 16.36], [3.78, 2.18, 17.91], [0.0, 2.91, 18.39], [0.01, 2.91, 19.99], [-1.25, 3.63, 20.41], [0.0, 2.91, 6.56], [3.78, 0.73, 7.66], [2.52, 1.45, 8.15], [2.52, 1.45, 9.69], [0.0, 4.36, 10.2], [2.52, 0.0, 11.74], [3.77, 0.73, 12.25], [3.77, 0.73, 13.79], [2.52, 1.45, 14.31], [2.52, 1.45, 15.85], [2.52, 0.0, 16.36], [2.52, 0.0, 17.91], [3.78, 0.73, 18.42], [3.79, 0.73, 20.02], [2.52, 1.45, 20.48], [3.78, 0.73, 6.56], [2.52, 2.91, 7.66], [1.26, 3.63, 8.15], [1.26, 3.63, 9.69], [1.26, 2.18, 10.2], [1.26, 2.18, 11.74], [2.52, 2.91, 12.25], [2.52, 2.91, 13.79], [1.26, 3.63, 14.31], [1.26, 3.63, 15.85], [1.26, 2.18, 16.36], [1.26, 2.18, 17.91], [2.52, 2.91, 18.42], [2.52, 2.91, 20.03], [1.26, 3.64, 20.42], [2.52, 2.91, 6.56], [2.53, 1.45, 43.58], [0.02, 2.9, 43.12], [0.02, -0.0, 40.9], [2.53, 1.44, 38.75], [0.02, 2.9, 37.87], [2.54, 1.44, 35.83], [0.02, 2.9, 34.95], [-2.5, 4.35, 32.82], [2.53, 1.44, 30.7], [0.02, 2.9, 29.81], [2.54, 1.44, 27.77], [0.02, 2.9, 26.89], [0.02, -0.01, 24.8], [2.54, 1.44, 22.82], [0.03, 2.89, 22.21]], "largest_force_eV_per_A": 0.197}, "notes_on_the_results": {"warnings": ["Alone, the slab of C has states deep in its gap, as a face that isn't fully reconstructed does. Its bare levels, the dipole and the work may therefore be far from a real surface's, and so may the line-up where the crystals hardly bond.", "The joined cell has next to no gap in r²SCAN, so the offsets depend on how the states there are filled.", "The comparison with measurements had no search of the whole zone, and took every spin–orbit shift from r²SCAN, so it doesn't test how the edges of BaMg₂Bi₂ are found here."], "why_null": "Values of valence_offset_eV, conduction_offset_eV, interface_dipole_eV, alignment and work_of_separation_J_per_m2 that aren't known to be sound are left out."}, "run_times": ["structure search with the learned potential PET-MAD and D3 (75 atoms): 266 s on 16 vCPUs (AMD EPYC).", "r²SCAN+rVV10 potentials and edges of a bulk crystal in our DFT code, 2 runs (2 to 5 atoms): 4 to 7 s each on 16 vCPUs (AMD EPYC).", "HSE06 band edges of a bulk crystal in our DFT code, 2 runs (2 to 5 atoms): 4 to 9 s each on 16 vCPUs (AMD EPYC).", "r²SCAN+rVV10 relaxation of a slab in our DFT code, 3 runs (15 to 75 atoms): 38 to 189 s each on 16 vCPUs (AMD EPYC, Intel Xeon).", "r²SCAN+rVV10 single point of a slab in our DFT code, 3 runs (15 to 75 atoms): 11 to 70 s each on 16 vCPUs (Intel Xeon).", "HSE06 band edges of C, at listed points and over the zone, in our DFT code (2 atoms): 6 s on 16 vCPUs (AMD EPYC).", "HSE06 band edges of BaMg₂Bi₂, at listed points and over the zone, in our DFT code (5 atoms): 14 s on 16 vCPUs (Intel Xeon).", "HSE06 band edges of BaMg₂Bi₂ over the zone, without and with spin–orbit coupling, each started from r²SCAN, in our DFT code (5 atoms): 392 s on 16 vCPUs (Intel Xeon)."]}